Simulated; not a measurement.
{"series": "Wet etching by HF with H₃PO₄, with 3 further water molecules: Si–OSiH₃, with OH or CH₃ on the centre", "what_changes": "the number of CH₃ groups on the centre", "about": "These values are gathered from the members' own records, and the series may have further members that aren't given here. A pair of members is compared in the methods that have both. The methods disagree on it if two put it in opposite orders, each by more than any stated margin, and it's otherwise too close to tell if one is within that margin. Signs are counted likewise. A percentage is null where the mean size is within the margin. Agreement between methods doesn't show that they're right.", "quantities": [{"quantity": "the free-energy barrier at 25 °C, in kJ/mol, as the largest rise from the separate reactants, their complex or an intermediate", "methods_and_checks": ["Each cluster is a free molecule, whose name gives the bond that breaks after a dash, or as atoms 1 and 2 of its SMILES, and one step's rate isn't a film's etch rate. The functionals' values are def2-TZVPD single points by PySCF 2.15.1, in SMD water unless another continuum is named, on B3LYP-D4's structures, which a learned potential proposed, and with B3LYP-D4's vibrations. Any CCSD(T) is Psi4 1.11's DLPNO, with MP2's correction to the basis limit and ωB97M-V's solvation. The separate reactants are the cluster alone, and the etchant with its waters, each at 1 mol/L but for water, which is pure. Every method's barrier is along the path whose top is the lowest found by ωB97M-V, though it may start from a minimum beside that path, and every method's highest free energy is on that same path, which needn't be the lowest by the other methods. These calculations missed their check against measurements. ωB97M-V's barriers are 13 kJ/mol (17%) off on average for molecules in water, and order 49 of 53 clearly different pairs rightly, but its differences are about as far off as the measured ones are large. Against films' etch rates it's 27 kJ/mol (30%) off for Si, Ge and their compounds, and 44 (54%) too low for metals' oxides. It orders only 24 of 35 clear pairs of films rightly, and wrongly makes nitride faster than silica in dilute HF, and Ge slower than Si in H₂O₂.", "The etchant's parts start together, and the cost of bringing them together from a dilute bath is left out."], "members": [{"member": "Si(OH)₃–OSiH₃", "note": "Associative. Its zero leaves out the coming together of HF and H₃PO₄ from a dilute bath, whose free energy is +3 kJ/mol by ωB97M-V at 1 mol/L, from three waters round each.", "ωB97M-V": 52.0, "PBE0-D3(BJ)": 49.8, "r²SCAN-D4": 43.0, "LC-ωPBE-D3(BJ)": 52.8, "ωB97M-V in C-PCM": 58.6}, {"member": "Si(CH₃)(OH)₂–OSiH₃", "note": "Associative. Its zero leaves out the coming together of HF and H₃PO₄ from a dilute bath, whose free energy is +3 kJ/mol by ωB97M-V at 1 mol/L, from three waters round each.", "ωB97M-V": 70.8, "PBE0-D3(BJ)": 65.6, "r²SCAN-D4": 56.9, "LC-ωPBE-D3(BJ)": 69.1, "ωB97M-V in C-PCM": 84.3}, {"member": "Si(CH₃)₂(OH)–OSiH₃", "note": "Associative. Its zero leaves out the coming together of HF and H₃PO₄ from a dilute bath, whose free energy is +3 kJ/mol by ωB97M-V at 1 mol/L, from three waters round each.", "ωB97M-V": 74.2, "PBE0-D3(BJ)": 71.5, "r²SCAN-D4": 62.8, "LC-ωPBE-D3(BJ)": 74.8, "ωB97M-V in C-PCM": 83.0}, {"member": "Si(CH₃)₃–OSiH₃", "note": "Direct. Its zero leaves out the coming together of HF and H₃PO₄ from a dilute bath, whose free energy is +3 kJ/mol by ωB97M-V at 1 mol/L, from three waters round each.", "ωB97M-V": 99.6, "PBE0-D3(BJ)": 100.1, "r²SCAN-D4": 93.8, "LC-ωPBE-D3(BJ)": 99.5, "ωB97M-V in C-PCM": 118.0}], "agreement": {"margin": 4.0, "all methods": {"on_each_member's_sign": {"agree": 4, "disagree": 0}, "on_each_pair's_order": {"agree": 5, "disagree": 0, "too_close_to_tell": 1}}, "PBE0-D3(BJ) against ωB97M-V": {"on_each_member's_sign": {"agree": 4, "disagree": 0}, "on_each_pair's_order": {"agree": 5, "disagree": 0, "too_close_to_tell": 1}, "mean_difference": -2.4, "mean_absolute_difference_as_percent_of_the_mean_size": 3.6, "mean_absolute_difference_in_changes_between_members_as_percent_of_their_mean_size": 12.0}, "r²SCAN-D4 against ωB97M-V": {"on_each_member's_sign": {"agree": 4, "disagree": 0}, "on_each_pair's_order": {"agree": 5, "disagree": 0, "too_close_to_tell": 1}, "mean_difference": -10.0, "mean_absolute_difference_as_percent_of_the_mean_size": 13.5, "mean_absolute_difference_in_changes_between_members_as_percent_of_their_mean_size": 18.3}, "LC-ωPBE-D3(BJ) against ωB97M-V": {"on_each_member's_sign": {"agree": 4, "disagree": 0}, "on_each_pair's_order": {"agree": 5, "disagree": 0, "too_close_to_tell": 1}, "mean_difference": -0.1, "mean_absolute_difference_as_percent_of_the_mean_size": 1.1, "mean_absolute_difference_in_changes_between_members_as_percent_of_their_mean_size": 5.6}, "ωB97M-V in C-PCM against ωB97M-V": {"on_each_member's_sign": {"agree": 4, "disagree": 0}, "on_each_pair's_order": {"agree": 5, "disagree": 0, "too_close_to_tell": 1}, "mean_difference": 11.8, "mean_absolute_difference_as_percent_of_the_mean_size": 15.9, "mean_absolute_difference_in_changes_between_members_as_percent_of_their_mean_size": 27.4}}}, {"quantity": "the path's highest free energy above the separate reactants at 25 °C, in kJ/mol", "methods_and_checks": ["Each cluster is a free molecule, whose name gives the bond that breaks after a dash, or as atoms 1 and 2 of its SMILES, and one step's rate isn't a film's etch rate. The functionals' values are def2-TZVPD single points by PySCF 2.15.1, in SMD water unless another continuum is named, on B3LYP-D4's structures, which a learned potential proposed, and with B3LYP-D4's vibrations. Any CCSD(T) is Psi4 1.11's DLPNO, with MP2's correction to the basis limit and ωB97M-V's solvation. The separate reactants are the cluster alone, and the etchant with its waters, each at 1 mol/L but for water, which is pure. Every method's barrier is along the path whose top is the lowest found by ωB97M-V, though it may start from a minimum beside that path, and every method's highest free energy is on that same path, which needn't be the lowest by the other methods. These calculations missed their check against measurements. ωB97M-V's barriers are 13 kJ/mol (17%) off on average for molecules in water, and order 49 of 53 clearly different pairs rightly, but its differences are about as far off as the measured ones are large. Against films' etch rates it's 27 kJ/mol (30%) off for Si, Ge and their compounds, and 44 (54%) too low for metals' oxides. It orders only 24 of 35 clear pairs of films rightly, and wrongly makes nitride faster than silica in dilute HF, and Ge slower than Si in H₂O₂.", "The etchant's parts start together, and the cost of bringing them together from a dilute bath is left out."], "members": [{"member": "Si(OH)₃–OSiH₃", "ωB97M-V": 52.0, "PBE0-D3(BJ)": 49.8, "r²SCAN-D4": 43.0, "LC-ωPBE-D3(BJ)": 52.8, "ωB97M-V in C-PCM": 58.6}, {"member": "Si(CH₃)(OH)₂–OSiH₃", "ωB97M-V": 70.8, "PBE0-D3(BJ)": 65.6, "r²SCAN-D4": 56.9, "LC-ωPBE-D3(BJ)": 69.1, "ωB97M-V in C-PCM": 84.3}, {"member": "Si(CH₃)₂(OH)–OSiH₃", "ωB97M-V": 74.2, "PBE0-D3(BJ)": 71.5, "r²SCAN-D4": 62.8, "LC-ωPBE-D3(BJ)": 74.8, "ωB97M-V in C-PCM": 83.0}, {"member": "Si(CH₃)₃–OSiH₃", "ωB97M-V": 99.6, "PBE0-D3(BJ)": 100.1, "r²SCAN-D4": 93.8, "LC-ωPBE-D3(BJ)": 99.5, "ωB97M-V in C-PCM": 118.0}], "agreement": {"margin": 4.0, "all methods": {"on_each_member's_sign": {"agree": 4, "disagree": 0}, "on_each_pair's_order": {"agree": 5, "disagree": 0, "too_close_to_tell": 1}}, "PBE0-D3(BJ) against ωB97M-V": {"on_each_member's_sign": {"agree": 4, "disagree": 0}, "on_each_pair's_order": {"agree": 5, "disagree": 0, "too_close_to_tell": 1}, "mean_difference": -2.4, "mean_absolute_difference_as_percent_of_the_mean_size": 3.6, "mean_absolute_difference_in_changes_between_members_as_percent_of_their_mean_size": 12.0}, "r²SCAN-D4 against ωB97M-V": {"on_each_member's_sign": {"agree": 4, "disagree": 0}, "on_each_pair's_order": {"agree": 5, "disagree": 0, "too_close_to_tell": 1}, "mean_difference": -10.0, "mean_absolute_difference_as_percent_of_the_mean_size": 13.5, "mean_absolute_difference_in_changes_between_members_as_percent_of_their_mean_size": 18.3}, "LC-ωPBE-D3(BJ) against ωB97M-V": {"on_each_member's_sign": {"agree": 4, "disagree": 0}, "on_each_pair's_order": {"agree": 5, "disagree": 0, "too_close_to_tell": 1}, "mean_difference": -0.1, "mean_absolute_difference_as_percent_of_the_mean_size": 1.1, "mean_absolute_difference_in_changes_between_members_as_percent_of_their_mean_size": 5.6}, "ωB97M-V in C-PCM against ωB97M-V": {"on_each_member's_sign": {"agree": 4, "disagree": 0}, "on_each_pair's_order": {"agree": 5, "disagree": 0, "too_close_to_tell": 1}, "mean_difference": 11.8, "mean_absolute_difference_as_percent_of_the_mean_size": 15.9, "mean_absolute_difference_in_changes_between_members_as_percent_of_their_mean_size": 27.4}}}]}